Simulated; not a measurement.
{"series": "Guests in Ni₃Si, on the Si site", "what_changes": "the guest", "about": "These values are gathered from the members' own records, and the series may have further members that aren't given here. A pair of members is compared in the methods that have both. The methods disagree on it if two put it in opposite orders, each by more than any stated margin, and it's otherwise too close to tell if one is within that margin. Signs are counted likewise. A percentage is null where the mean size is within the margin. Agreement between methods doesn't show that they're right.", "quantities": [{"quantity": "the solution energy from the guest's element, with the replaced atom going to its own pure element, in eV", "methods_and_checks": ["Calculated in the DFT code at 0 K, at r²SCAN's structures, which began from a learned potential's search. The other methods are single points. These solution energies haven't been checked against measurements."], "members": [{"member": "Li", "r²SCAN": 1.97, "PBEsol": 2.32, "RPBE": 1.8, "optB86b-vdW": 1.95}, {"member": "Be", "r²SCAN": 1.14, "PBEsol": 1.41, "RPBE": 1.08, "optB86b-vdW": 1.18}, {"member": "Na", "r²SCAN": 4.02, "PBEsol": 4.46, "RPBE": 3.88, "optB86b-vdW": 3.9}, {"member": "Mg", "r²SCAN": 1.65, "PBEsol": 1.93, "RPBE": 1.48, "optB86b-vdW": 1.53}, {"member": "Al", "r²SCAN": 0.05, "PBEsol": 0.28, "RPBE": 0.0, "optB86b-vdW": 0.02}, {"member": "K", "r²SCAN": 6.89, "PBEsol": 7.01, "RPBE": 6.65, "optB86b-vdW": 6.33}, {"member": "Ca", "r²SCAN": 3.37, "PBEsol": 3.45, "RPBE": 3.1, "optB86b-vdW": 2.86}, {"member": "Sc", "r²SCAN": 0.67, "PBEsol": 0.83, "RPBE": 0.54, "optB86b-vdW": 0.41}, {"member": "Ti", "r²SCAN": 0.14, "PBEsol": 0.3, "RPBE": 0.09, "optB86b-vdW": 0.01}, {"member": "V", "r²SCAN": 0.97, "PBEsol": 1.12, "RPBE": 0.89, "optB86b-vdW": 0.86}, {"member": "Cr", "r²SCAN": 2.15, "PBEsol": 2.44, "RPBE": 2.0, "optB86b-vdW": 2.12}, {"member": "Mn", "r²SCAN": 1.39, "PBEsol": 2.24, "RPBE": 1.6, "optB86b-vdW": 1.83}, {"member": "Fe", "r²SCAN": 1.64, "PBEsol": 2.24, "RPBE": 1.73, "optB86b-vdW": 1.9}, {"member": "Co", "r²SCAN": 2.28, "PBEsol": 2.77, "RPBE": 2.28, "optB86b-vdW": 2.44}, {"member": "Cu", "r²SCAN": 2.22, "PBEsol": 2.55, "RPBE": 2.12, "optB86b-vdW": 2.23}, {"member": "Zn", "r²SCAN": 1.27, "PBEsol": 1.57, "RPBE": 1.25, "optB86b-vdW": 1.29}, {"member": "Ga", "r²SCAN": 0.6, "PBEsol": 0.77, "RPBE": 0.58, "optB86b-vdW": 0.58}, {"member": "Ge", "r²SCAN": 0.8, "PBEsol": 0.78, "RPBE": 0.7, "optB86b-vdW": 0.66}, {"member": "Y", "r²SCAN": 2.23, "PBEsol": 2.28, "RPBE": 1.87, "optB86b-vdW": 1.77}, {"member": "Zr", "r²SCAN": 0.88, "PBEsol": 0.98, "RPBE": 0.65, "optB86b-vdW": 0.59}, {"member": "Nb", "r²SCAN": 1.08, "PBEsol": 1.2, "RPBE": 0.92, "optB86b-vdW": 0.9}, {"member": "Mo", "r²SCAN": 2.04, "PBEsol": 2.07, "RPBE": 1.82, "optB86b-vdW": 1.8}, {"member": "Ru", "r²SCAN": 3.09, "PBEsol": 3.48, "RPBE": 2.99, "optB86b-vdW": 3.13}, {"member": "Rh", "r²SCAN": 3.03, "PBEsol": 3.3, "RPBE": 2.8, "optB86b-vdW": 2.92}, {"member": "Pd", "r²SCAN": 3.0, "PBEsol": 3.21, "RPBE": 2.74, "optB86b-vdW": 2.85}, {"member": "Ag", "r²SCAN": 3.42, "PBEsol": 3.6, "RPBE": 3.17, "optB86b-vdW": 3.24}, {"member": "Cd", "r²SCAN": 2.75, "PBEsol": 2.94, "RPBE": 2.61, "optB86b-vdW": 2.6}, {"member": "In", "r²SCAN": 2.01, "PBEsol": 2.2, "RPBE": 1.96, "optB86b-vdW": 1.93}, {"member": "Sn", "r²SCAN": 1.6, "PBEsol": 1.7, "RPBE": 1.46, "optB86b-vdW": 1.48}, {"member": "La", "r²SCAN": 3.46, "PBEsol": 3.41, "RPBE": 2.99, "optB86b-vdW": 2.91}, {"member": "Hf", "r²SCAN": 0.53, "PBEsol": 0.67, "RPBE": 0.4, "optB86b-vdW": 0.31}, {"member": "Ta", "r²SCAN": 0.73, "PBEsol": 0.85, "RPBE": 0.6, "optB86b-vdW": 0.56}, {"member": "W", "r²SCAN": 1.79, "PBEsol": 1.8, "RPBE": 1.58, "optB86b-vdW": 1.53}, {"member": "Re", "r²SCAN": 2.38, "PBEsol": 2.46, "RPBE": 2.2, "optB86b-vdW": 2.19}, {"member": "Os", "r²SCAN": 3.14, "PBEsol": 3.38, "RPBE": 2.99, "optB86b-vdW": 3.06}, {"member": "Ir", "r²SCAN": 3.0, "PBEsol": 3.2, "RPBE": 2.73, "optB86b-vdW": 2.83}, {"member": "Pt", "r²SCAN": 2.65, "PBEsol": 2.89, "RPBE": 2.39, "optB86b-vdW": 2.52}, {"member": "Au", "r²SCAN": 3.11, "PBEsol": 3.29, "RPBE": 2.82, "optB86b-vdW": 2.94}, {"member": "Bi", "r²SCAN": 3.46, "PBEsol": 3.35, "RPBE": 3.13, "optB86b-vdW": 3.1}], "agreement": {"margin": 0.05, "all methods": {"on_each_member's_sign": {"agree": 37, "disagree": 0, "too_close_to_tell": 2}, "on_each_pair's_order": {"agree": 673, "disagree": 29, "too_close_to_tell": 39}}, "PBEsol against r²SCAN": {"on_each_member's_sign": {"agree": 38, "disagree": 0, "too_close_to_tell": 1}, "on_each_pair's_order": {"agree": 691, "disagree": 15, "too_close_to_tell": 35}, "mean_difference": 0.208, "mean_absolute_difference_as_percent_of_the_mean_size": 10.3, "mean_absolute_difference_in_changes_between_members_as_percent_of_their_mean_size": 13.2}, "RPBE against r²SCAN": {"on_each_member's_sign": {"agree": 38, "disagree": 0, "too_close_to_tell": 1}, "on_each_pair's_order": {"agree": 704, "disagree": 7, "too_close_to_tell": 30}, "mean_difference": -0.154, "mean_absolute_difference_as_percent_of_the_mean_size": 8.0, "mean_absolute_difference_in_changes_between_members_as_percent_of_their_mean_size": 9.6}, "optB86b-vdW against r²SCAN": {"on_each_member's_sign": {"agree": 37, "disagree": 0, "too_close_to_tell": 2}, "on_each_pair's_order": {"agree": 684, "disagree": 20, "too_close_to_tell": 37}, "mean_difference": -0.137, "mean_absolute_difference_as_percent_of_the_mean_size": 8.8, "mean_absolute_difference_in_changes_between_members_as_percent_of_their_mean_size": 14.8}}}]}